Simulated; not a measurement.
{"formula": "TlOsOCl4", "space_group": "C2/m", "property": "Bader charges", "method": {"name": "r²SCAN+rVV10, with Bader's analysis of the density", "program": "our DFT code", "known_error": "In our tests on over 100 crystals, our DFT code's and VASP's mean charges of an element differed by 0.01 e in the median, and by about 0.3 e at most, in perchlorates, where our DFT code's match a calculation with all the electrons."}, "notes": ["A Bader charge is not an oxidation state: in a salt it's usually smaller, and in an alloy it also counts how the atoms share the space.", "Our own script averages the atoms' charges, and gives any maximum of the density on a bond between two like atoms of a non-metal or metalloid to those atoms.", "The values leave out spin–orbit coupling.", "The remaining notes are on the crystal's structure and ground state.", "The ground state's two gaps alone don't show whether spin–orbit coupling has inverted the bands.", "Without a U, the gap in r²SCAN+rVV10 of a compound with moments on an open d shell can be several times too narrow.", "The magnetic orders were compared without spin–orbit coupling, which is strong on Os, and can change which is lowest.", "r²SCAN+rVV10 can choose the wrong magnetic order, or give one to a crystal that really has none."], "caution": "The crystal's structure or ground state is in some doubt; see the notes after the results.", "values": {"mean_charges_e": {"Tl": 0.79, "Os": 1.95, "O": -0.91, "Cl": -0.46}, "mean_basin_volumes_Å3": {"Tl": 26.4, "Os": 12.2, "O": 12.1, "Cl": 25.8}}, "structure": {"cell": {"a": 11.926, "b": 3.726, "c": 7.319, "beta": 108.94}, "sites": [["Tl", "2a", 0, 0, 0], ["Os", "2d", 0, 0.5, 0.5], ["O", "2c", 0, 0, 0.5], ["Cl", "4i", 0.3509, 0, 0.1975], ["Cl", "4i", 0.3588, 0, 0.6577]], "relaxed_in": "r²SCAN+rVV10", "starting_structure": "a guess, made by putting other elements into another crystal's structure, and relaxing or resizing it with learned potentials"}, "ground_state": {"method": "r²SCAN+rVV10", "program": "our DFT code", "energy_above_hull_meV_per_atom": 0, "magnetic_order": "antiferromagnetic"}, "notes_on_the_results": {"notes": ["The remaining notes are on the crystal's structure and ground state.", "Against the structure on which the magnetic orders were first compared, the lowest one's relaxation strains the crystal by up to 1.2%."]}, "run_times": {"this_property": ["Our DFT code, r²SCAN+rVV10 single point with Bader charges (14 atoms, 144 k-points, spin-polarised): 25 s on 16 vCPUs (AMD EPYC)."]}}